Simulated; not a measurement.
{"formula": "Fr3InP2", "space_group": "Ibam", "property": "Bader charges", "method": {"name": "r²SCAN+rVV10, with Bader's analysis of the density", "program": "our DFT code", "known_error": "In our tests on over 100 crystals, our DFT code's and VASP's mean charges of an element differed by 0.01 e in the median, and by about 0.3 e at most, in perchlorates, where our DFT code's match a calculation with all the electrons."}, "notes": ["A Bader charge is not an oxidation state: in a salt it's usually smaller, and in an alloy it also counts how the atoms share the space.", "Our own script averages the atoms' charges, and gives any maximum of the density on a bond between two like atoms of a non-metal or metalloid to those atoms.", "The values leave out spin–orbit coupling.", "The remaining notes are on the crystal's structure and ground state.", "Nearly all the compounds of Fr from which the hull is built are copies of like elements' compounds, so a missing competing phase is likelier than usual."], "caution": "The crystal's structure or ground state is in some doubt; see the notes after the results.", "values": {"mean_charges_e": {"Fr": 0.69, "In": 0.76, "P": -1.41}, "mean_basin_volumes_Å3": {"Fr": 44.6, "In": 21.1, "P": 39.4}}, "structure": {"cell": {"a": 8.378, "b": 15.723, "c": 7.15}, "sites": [["Fr", "4a", 0, 0, 0.25], ["Fr", "8j", 0.216, 0.3205, 0], ["In", "4b", 0.5, 0, 0.25], ["P", "8j", 0.1681, 0.5876, 0]], "relaxed_in": "r²SCAN+rVV10", "starting_structure": "a guess, made by putting other elements into another crystal's structure, with its cell estimated from like compounds, by learned potentials and a fit to DFT's volumes"}, "ground_state": {"method": "r²SCAN+rVV10", "program": "our DFT code", "energy_above_hull_meV_per_atom": 12, "magnetic_order": "none"}, "notes_on_the_results": {"notes": ["The remaining notes are on the crystal's structure and ground state.", "The crystal lies 12 meV per atom above another structure of this formula, one built by analogy with a form of Cs₃InP₂, in space group P-1.", "At its size, the gap in r²SCAN+rVV10 is typically 20 to 40% too narrow, by our tests, and can be under half the real one."]}, "run_times": {"this_property": ["Our DFT code, r²SCAN+rVV10 single point with Bader charges (12 atoms, 96 k-points): 85 s on 4 vCPUs (Intel Xeon)."]}}